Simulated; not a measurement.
{"material": "Pn-3m Cu₂O(110) on R-3m RbPrSe₂(10-14)", "family": "junctions of semiconductors and insulators", "design": {"substrate": "RbPrSe2", "film": "Cu2O", "fit": 1}, "method": "One abrupt interface between two stoichiometric slabs in vacuum, at 0 K, with the film strained to the substrate. Indices are on the axes of each space group's standard setting. Each crystal was relaxed beforehand in r²SCAN+rVV10 in VASP. The learned potential PET-MAD ranked its faces and endings, and with D3 chose the arrangement, and but for magnetic metals and some other magnets set the film's thinning and inner displacements and each slab's far face, which DFT holds as they are. r²SCAN+rVV10 in our DFT code (PAW, 480 eV, dipole correction) relaxed up to 6 Å on each side of the interface, and the same atoms of each slab alone, for up to three pairs of endings. The values are those of the pair with the highest work of separation less the cost of its two cuts, which is the potential's less what the bare slabs gain in DFT. Band edges are those of the unstrained bulk crystals in HSE06, plus any spin–orbit shift from r²SCAN in VASP, lined up by the atoms' potentials in each slab's middle, and followed to the interface along any field there.", "check_against_measurements": {"summary": "The valence offsets were compared with published measurements on 103 pairs, whatever face was measured, and the conduction offsets on 40, many of them derived from measured gaps. They were 0.91 and 0.93 eV off (root mean square). Half of the valence offsets were within 0.38 eV, but 19 missed by over 1 eV, and the worst by 3.9 eV. Sorted afterwards, those with a face that is said to be made neutral by a partly filled plane, or with a warning of a field, did no better than predicting no change, and those with a gap of over 6 eV were about 1.2 eV off. The work and the dipole are unchecked. About a fifth of the library was added after this comparison: most of its magnets, ordered alloys and semimetals, every crystal of over 24 atoms, and those with Pr, Nd or a noble gas.", "properties": {"valence offset": {"bar": "missed, with a mean error in a change of 0.92 eV, against a bar of 0.35 and 1.76 for predicting no change", "least_change_taken_as_resolved": "0.95 eV"}, "conduction offset": {"bar": "missed, with a mean error in a change of 0.70 eV, against a bar of 0.35 and 1.42 for predicting no change", "least_change_taken_as_resolved": "0.95 eV"}}}, "warnings": ["The 4f electrons of Pr are held in the core, as for a trivalent atom, by pslibrary's PAW files with an added f projector that was set by agreement with VASP.", "In real RbPrSe₂, 4f levels can lie inside this gap, which may then be narrower, and neither code has them.", "Nothing tests how far the two crystals would react in time, or whether this interface could be grown. Other faces, endings or oxygen contents can give very different values."], "caution": "Some of these results are doubtful; see the notes after them.", "substrate": {"formula": "RbPrSe2", "space_group": "R-3m", "lattice_lengths_A": [4.378, 4.378, 23.768], "face": "(10-14)", "cells_in_the_ending": 1, "outer_planes_before_relaxing": "RbPrSe, Se at 0.4 Å", "on_the_relaxed_bare_face": "each element's outermost atom lies at a depth of 0.0 Å for Rb, 0.0 Å for Se and 0.4 Å for Pr", "hse06_gap_eV": 2.51, "r2scan_rvv10_gap_without_spin_orbit_coupling_eV": 2.19, "spin_orbit_coupling_included": true, "bare_ionisation_energy_eV": 4.96, "bare_electron_affinity_eV": 2.44}, "film": {"formula": "Cu2O", "space_group": "Pn-3m", "lattice_lengths_A": [4.24, 4.24, 4.24], "face": "(110)", "cells_in_the_ending": 1, "outer_planes_before_relaxing": "Cu, Cu₂O₂ at 1.5 Å, Cu₂ at 3.0 Å (the cut goes through a plane of Cu₂, and leaves it partly filled, with Cu)", "on_the_relaxed_bare_face": "each element's outermost atom lies at a depth of 0.0 Å for Cu and 0.4 Å for O", "note": "The lattice lengths are the unstrained crystal's, and the bare levels the strained film's.", "hse06_gap_eV": 1.95, "r2scan_rvv10_gap_without_spin_orbit_coupling_eV": 0.79, "spin_orbit_coupling_included": true, "bare_ionisation_energy_eV": 5.27, "bare_electron_affinity_eV": 3.32}, "fit": "3 cells of Cu₂O(110) on 2 of RbPrSe₂(10-14), with [001] along [1-210], in 82.3 Å² and 192 atoms; the film is strained by +4.5% and +3.3% in the plane and −6.8% along its normal", "values": {"valence_offset_eV": 0.23, "conduction_offset_eV": -0.33, "work_of_separation_J_per_m2": 1.22, "shortest_distance_across_A": 2.2, "interface_dipole_eV": 0.54, "alignment": "straddling (type I), with the lower conduction edge in Cu₂O and the higher valence edge in Cu₂O"}, "standard_errors": {}, "definitions": {"valence_offset_eV": "The film's valence edge less the substrate's.", "conduction_offset_eV": "The film's conduction edge less the substrate's.", "work_of_separation_J_per_m2": "The energy to part the interface into two relaxed slabs, with the film still strained.", "shortest_distance_across_A": "The shortest distance between an atom of the substrate and one of the film.", "interface_dipole_eV": "How far joining raises the film's levels against the substrate's, from where a common vacuum level puts them."}, "search": ["the learned potential PET-MAD, with D3's dispersion, relaxed 32 placings, and has a work of separation of 1.28 J/m² for this one", "RbPrSe₂ ends, before relaxing and in one cell of its face, in RbPrSe, Se at 0.4 Å", "Cu₂O ends, before relaxing and in one cell of its face, in Cu, Cu₂O₂ at 1.5 Å, Cu₂ at 3.0 Å (the cut goes through a plane of Cu₂, and leaves it partly filled, with Cu)", "the potential has no spin, and was given La in place of Pr"], "other_endings": [], "bonding": "shortest distance across 2.20 Å (Cu–Se, the film's atom first); contacts within 1.17 times their covalent radii and 0.7 Å of both atoms' shortest: Cu–Se 3.6 per nm² at 2.20–2.22 Å, O–Pr 2.4 per nm² at 2.47–2.51 Å, Cu–Rb 3.6 per nm² at 3.23–3.89 Å, O–Rb 1.2 per nm² at 3.23 Å", "structure": {"cell_A": [[4.378, 0.0, 0.0], [0.0, 18.796, 0.0], [0.0, 0.0, 53.76]], "symbols": "Se Rb Pr Se Se Rb Pr Se Se Rb Pr Se Se Rb Pr Se Se Rb Pr Se Se Rb Pr Se Se Rb Pr Se Se Rb Pr Se Se Rb Pr Se Se Rb Pr Se Se Rb Pr Se Se Rb Pr Se Cu Cu Cu O O Cu Cu Cu Cu O O Cu Cu Cu Cu O O Cu Cu Cu Cu O O Cu Cu Cu Cu O O Cu Cu Cu Cu O O Cu Cu Cu Cu O O Cu Cu Cu Cu O O Cu Cu Cu Cu O O Cu Cu Cu Cu O O Cu Cu Cu Cu O O Cu Cu Cu Cu O O Cu Cu Cu Cu O O Cu Cu Cu Cu O O Cu Cu Cu Cu O O Cu Cu Cu Cu O O Cu Cu Cu Cu O O Cu Cu Cu Cu O O Cu Cu Cu Cu O O Cu Cu Cu Cu O O Cu Cu Cu Cu O O Cu Cu Cu Cu O O Cu Cu Cu Cu O O Cu Cu Cu Cu O O Cu", "substrate_atoms": 48, "positions_from_the_learned_potential_A": [[0.0, 1.78, 7.18], [2.19, 8.48, 7.25], [2.19, 3.69, 7.57], [0.0, 5.78, 7.58], [2.19, 3.83, 10.48], [0.0, 1.17, 10.58], [4.38, 5.93, 10.57], [2.18, 7.96, 10.77], [0.0, 5.93, 13.62], [2.19, 3.28, 13.82], [2.19, 7.98, 13.82], [0.0, 0.63, 14.01], [2.19, 7.97, 16.82], [0.0, 5.32, 17.01], [0.0, 0.62, 17.01], [2.19, 2.67, 17.2], [0.0, 0.63, 20.02], [2.18, 7.38, 20.15], [2.19, 2.71, 20.21], [0.0, 4.7, 20.58], [2.28, 2.67, 23.21], [4.33, 18.75, 23.4], [0.02, 4.74, 23.78], [2.28, 6.75, 23.34], [0.0, 11.17, 7.18], [2.19, 17.88, 7.25], [2.19, 13.08, 7.57], [0.0, 15.18, 7.58], [2.19, 13.23, 10.48], [0.0, 10.57, 10.58], [4.38, 15.33, 10.57], [2.18, 17.36, 10.77], [0.0, 15.33, 13.62], [2.19, 12.68, 13.82], [2.19, 17.38, 13.82], [0.0, 10.03, 14.01], [2.19, 17.37, 16.82], [0.0, 14.72, 17.01], [0.0, 10.02, 17.01], [2.19, 12.07, 17.2], [4.37, 10.0, 20.03], [2.2, 16.71, 20.1], [2.18, 12.1, 20.26], [4.37, 14.11, 20.48], [2.17, 12.09, 23.21], [4.35, 9.59, 23.6], [4.37, 14.01, 23.67], [2.05, 16.13, 23.26], [2.73, 10.72, 46.58], [4.37, 9.1, 45.88], [4.37, 12.34, 45.88], [0.9, 10.72, 46.0], [3.38, 13.86, 45.94], [2.14, 13.86, 44.6], [1.85, 10.72, 44.35], [4.29, 12.27, 43.15], [4.29, 9.17, 43.15], [0.9, 13.86, 43.2], [3.26, 10.73, 43.11], [2.03, 10.72, 41.76], [2.03, 13.86, 41.76], [4.22, 9.15, 40.37], [4.22, 12.29, 40.37], [0.84, 10.72, 40.37], [3.23, 13.86, 40.37], [2.03, 13.86, 38.97], [2.03, 10.72, 38.97], [4.22, 12.29, 37.57], [4.22, 9.16, 37.57], [0.84, 13.85, 37.57], [3.23, 10.72, 37.57], [2.03, 10.72, 36.17], [2.03, 13.86, 36.17], [4.22, 9.15, 34.78], [4.22, 12.29, 34.78], [0.84, 10.72, 34.78], [3.23, 13.86, 34.78], [2.03, 13.86, 33.38], [2.03, 10.72, 33.38], [4.22, 12.29, 31.98], [4.22, 9.16, 31.98], [0.84, 13.85, 31.98], [3.23, 10.72, 31.98], [2.03, 10.72, 30.59], [2.03, 13.86, 30.59], [4.27, 9.19, 29.35], [4.08, 12.31, 29.13], [0.8, 10.81, 29.23], [3.0, 13.81, 29.02], [1.83, 13.7, 27.53], [1.91, 10.82, 27.74], [4.05, 12.24, 26.42], [4.0, 9.25, 26.79], [0.67, 13.77, 26.05], [3.05, 10.72, 26.33], [1.82, 7.2, 25.47], [2.73, 4.46, 46.58], [4.37, 2.84, 45.88], [4.37, 6.08, 45.88], [0.9, 4.46, 46.0], [3.38, 7.59, 45.94], [2.14, 7.59, 44.6], [1.85, 4.45, 44.35], [4.29, 6.01, 43.15], [4.29, 2.91, 43.15], [0.9, 7.59, 43.2], [3.26, 4.46, 43.11], [2.03, 4.46, 41.76], [2.03, 7.59, 41.76], [4.22, 2.89, 40.37], [4.22, 6.03, 40.37], [0.84, 4.46, 40.37], [3.23, 7.59, 40.37], [2.03, 7.59, 38.97], [2.03, 4.46, 38.97], [4.22, 6.02, 37.57], [4.22, 2.89, 37.57], [0.84, 7.59, 37.57], [3.23, 4.46, 37.57], [2.03, 4.46, 36.17], [2.03, 7.59, 36.17], [4.22, 2.89, 34.78], [4.22, 6.03, 34.78], [0.84, 4.46, 34.78], [3.23, 7.59, 34.78], [2.03, 7.59, 33.38], [2.03, 4.46, 33.38], [4.22, 6.02, 31.98], [4.22, 2.89, 31.98], [0.84, 7.59, 31.98], [3.23, 4.46, 31.98], [2.03, 4.46, 30.59], [2.03, 7.59, 30.59], [0.01, 2.94, 29.2], [0.03, 6.01, 29.24], [1.05, 4.47, 29.02], [3.38, 7.56, 29.34], [2.08, 7.66, 28.02], [2.22, 4.46, 27.53], [4.05, 6.17, 26.65], [4.12, 2.89, 26.55], [0.67, 7.73, 26.83], [3.4, 4.53, 26.06], [1.91, 2.08, 25.33], [2.73, 16.99, 46.58], [4.37, 15.37, 45.88], [4.37, 18.61, 45.88], [0.9, 16.99, 46.0], [3.38, 1.32, 45.94], [2.14, 1.33, 44.6], [1.85, 16.99, 44.35], [4.29, 18.54, 43.15], [4.29, 15.44, 43.15], [0.9, 1.33, 43.2], [3.26, 16.99, 43.11], [2.03, 16.99, 41.76], [2.03, 1.32, 41.76], [4.22, 15.42, 40.37], [4.22, 18.56, 40.37], [0.84, 16.99, 40.37], [3.23, 1.32, 40.37], [2.03, 1.32, 38.97], [2.03, 16.99, 38.97], [4.22, 18.55, 37.57], [4.22, 15.42, 37.57], [0.84, 1.32, 37.57], [3.23, 16.99, 37.57], [2.03, 16.99, 36.17], [2.03, 1.32, 36.17], [4.22, 15.42, 34.78], [4.22, 18.56, 34.78], [0.84, 16.99, 34.78], [3.23, 1.32, 34.78], [2.03, 1.32, 33.38], [2.03, 16.99, 33.38], [4.22, 18.55, 31.98], [4.22, 15.42, 31.98], [0.84, 1.32, 31.98], [3.23, 16.99, 31.98], [2.03, 16.99, 30.59], [2.03, 1.32, 30.59], [4.03, 15.34, 29.25], [4.2, 18.55, 29.38], [0.68, 16.9, 29.34], [3.34, 1.41, 29.29], [2.11, 1.41, 27.91], [1.96, 16.91, 28.02], [4.32, 18.52, 26.83], [0.04, 15.41, 26.62], [0.8, 1.33, 26.62], [3.39, 16.95, 26.86], [2.31, 16.5, 25.42]], "relaxed_positions_A": [[0.0, 1.78, 7.18], [2.19, 8.48, 7.25], [2.19, 3.69, 7.57], [0.0, 5.78, 7.58], [2.19, 3.83, 10.48], [0.0, 1.17, 10.58], [4.38, 5.93, 10.57], [2.18, 7.96, 10.77], [0.0, 5.93, 13.62], [2.19, 3.28, 13.82], [2.19, 7.98, 13.82], [0.0, 0.63, 14.01], [2.19, 7.97, 16.82], [0.0, 5.32, 17.01], [0.0, 0.62, 17.01], [2.19, 2.67, 17.2], [0.0, 0.63, 20.0], [2.18, 7.38, 20.14], [2.19, 2.69, 20.17], [0.0, 4.67, 20.59], [2.29, 2.64, 23.2], [4.34, 18.71, 23.33], [0.02, 4.71, 23.73], [2.29, 6.72, 23.33], [0.0, 11.17, 7.18], [2.19, 17.88, 7.25], [2.19, 13.08, 7.57], [0.0, 15.18, 7.58], [2.19, 13.23, 10.48], [0.0, 10.57, 10.58], [4.38, 15.33, 10.57], [2.18, 17.36, 10.77], [0.0, 15.33, 13.62], [2.19, 12.68, 13.82], [2.19, 17.38, 13.82], [0.0, 10.03, 14.01], [2.19, 17.37, 16.82], [0.0, 14.72, 17.01], [0.0, 10.02, 17.01], [2.19, 12.07, 17.2], [4.37, 10.0, 20.01], [2.2, 16.7, 20.09], [2.18, 12.08, 20.25], [4.38, 14.09, 20.47], [2.18, 12.05, 23.2], [4.35, 9.56, 23.56], [4.39, 13.97, 23.62], [2.08, 16.08, 23.25], [2.73, 10.73, 46.57], [4.37, 9.11, 45.87], [4.38, 12.35, 45.87], [0.91, 10.73, 45.99], [3.38, 13.86, 45.93], [2.14, 13.86, 44.6], [1.86, 10.73, 44.35], [4.29, 12.28, 43.14], [4.29, 9.18, 43.14], [0.91, 13.87, 43.2], [3.26, 10.73, 43.11], [2.04, 10.73, 41.76], [2.03, 13.86, 41.76], [4.23, 9.16, 40.36], [4.22, 12.3, 40.36], [0.84, 10.73, 40.36], [3.23, 13.86, 40.36], [2.04, 13.86, 38.96], [2.03, 10.73, 38.96], [4.23, 12.29, 37.57], [4.22, 9.17, 37.57], [0.84, 13.86, 37.57], [3.23, 10.73, 37.57], [2.04, 10.73, 36.17], [2.03, 13.86, 36.17], [4.23, 9.16, 34.77], [4.22, 12.3, 34.77], [0.84, 10.73, 34.77], [3.23, 13.86, 34.77], [2.04, 13.86, 33.37], [2.03, 10.73, 33.37], [4.23, 12.29, 31.98], [4.22, 9.17, 31.98], [0.84, 13.86, 31.98], [3.23, 10.73, 31.98], [2.04, 10.73, 30.58], [2.03, 13.86, 30.58], [4.28, 9.2, 29.33], [4.08, 12.32, 29.11], [0.81, 10.83, 29.21], [2.98, 13.82, 28.99], [1.83, 13.71, 27.48], [1.95, 10.8, 27.74], [4.06, 12.22, 26.38], [4.03, 9.21, 26.75], [0.66, 13.76, 26.0], [3.08, 10.68, 26.31], [1.79, 7.19, 25.44], [2.73, 4.47, 46.57], [4.37, 2.85, 45.87], [4.38, 6.08, 45.87], [0.91, 4.46, 45.99], [3.38, 7.6, 45.93], [2.14, 7.6, 44.6], [1.86, 4.46, 44.35], [4.29, 6.02, 43.14], [4.29, 2.92, 43.14], [0.91, 7.6, 43.2], [3.26, 4.47, 43.11], [2.04, 4.47, 41.76], [2.03, 7.6, 41.76], [4.23, 2.9, 40.36], [4.22, 6.03, 40.36], [0.84, 4.46, 40.36], [3.23, 7.6, 40.36], [2.04, 7.6, 38.96], [2.03, 4.47, 38.96], [4.23, 6.03, 37.57], [4.22, 2.9, 37.57], [0.84, 7.6, 37.57], [3.23, 4.47, 37.57], [2.04, 4.47, 36.17], [2.03, 7.6, 36.17], [4.23, 2.9, 34.77], [4.22, 6.03, 34.77], [0.84, 4.46, 34.77], [3.23, 7.6, 34.77], [2.04, 7.6, 33.37], [2.03, 4.47, 33.37], [4.23, 6.03, 31.98], [4.22, 2.9, 31.98], [0.84, 7.6, 31.98], [3.23, 4.47, 31.98], [2.04, 4.47, 30.58], [2.03, 7.6, 30.58], [0.0, 2.95, 29.19], [0.03, 6.0, 29.23], [1.07, 4.47, 28.99], [3.39, 7.55, 29.35], [2.11, 7.63, 28.02], [2.2, 4.48, 27.49], [4.09, 6.12, 26.6], [4.12, 2.9, 26.51], [0.69, 7.68, 26.85], [3.36, 4.52, 26.0], [1.84, 2.02, 25.29], [2.73, 17.0, 46.57], [4.37, 15.38, 45.87], [4.38, 18.61, 45.87], [0.91, 17.0, 45.99], [3.38, 1.33, 45.93], [2.14, 1.33, 44.6], [1.86, 16.99, 44.35], [4.29, 18.55, 43.14], [4.29, 15.45, 43.14], [0.91, 1.33, 43.2], [3.26, 17.0, 43.11], [2.04, 17.0, 41.76], [2.03, 1.33, 41.76], [4.23, 15.43, 40.36], [4.22, 18.56, 40.36], [0.84, 17.0, 40.36], [3.23, 1.33, 40.36], [2.04, 1.33, 38.96], [2.03, 17.0, 38.96], [4.23, 18.56, 37.57], [4.22, 15.43, 37.57], [0.84, 1.33, 37.57], [3.23, 17.0, 37.57], [2.04, 17.0, 36.17], [2.03, 1.33, 36.17], [4.23, 15.43, 34.77], [4.22, 18.56, 34.77], [0.84, 17.0, 34.77], [3.23, 1.33, 34.77], [2.04, 1.33, 33.37], [2.03, 17.0, 33.37], [4.23, 18.56, 31.98], [4.22, 15.43, 31.98], [0.84, 1.33, 31.98], [3.23, 17.0, 31.98], [2.04, 17.0, 30.58], [2.03, 1.33, 30.58], [4.03, 15.34, 29.23], [4.2, 18.56, 29.37], [0.68, 16.9, 29.35], [3.34, 1.41, 29.28], [2.1, 1.41, 27.92], [1.95, 16.9, 28.01], [4.29, 18.53, 26.79], [-0.02, 15.37, 26.59], [0.77, 1.34, 26.64], [3.38, 16.95, 26.87], [2.37, 16.5, 25.39]], "largest_force_eV_per_A": 0.036}, "notes_on_the_results": {"warnings": ["Cu₂O's bare levels, and so the dipole, are those of its partly filled plane, and may be far from a real surface's. So may the line-up, where the crystals hardly bond.", "The joined cell has rearranged, moving an atom of Cu in Cu₂O by 2.7 Å, and another search could end elsewhere.", "Alone, the slab of Cu₂O has rearranged, moving an atom of Cu by 1.9 Å. Its bare levels are that slab's, and the work is measured against it."]}, "run_times": ["structure search with the learned potential PET-MAD and D3 (192 atoms): 388 s on 16 vCPUs (AMD EPYC).", "r²SCAN+rVV10 potentials and edges of a bulk crystal in our DFT code, 2 runs (4 to 6 atoms): 6 s each on 16 vCPUs (AMD EPYC).", "HSE06 band edges of a bulk crystal in our DFT code (4 atoms): 21 s on 16 vCPUs (AMD EPYC).", "HSE06 band edges of a bulk crystal in our DFT code (6 atoms): 9 s on 16 vCPUs (AMD EPYC).", "r²SCAN+rVV10 relaxation of a slab in our DFT code, 3 runs (48 to 192 atoms): 221 to 1,449 s each on 16 vCPUs (Intel Xeon).", "r²SCAN+rVV10 single point of a slab in our DFT code (192 atoms): 381 s on 60 vCPUs (AMD EPYC).", "r²SCAN+rVV10 single point of a slab in our DFT code, 2 runs (48 to 144 atoms): 56 to 222 s each on 16 vCPUs (AMD EPYC, Intel Xeon)."]}